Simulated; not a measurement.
{"material": "Fm-3m MgSe(100) on Pm-3m Mg₃NF₃(100)", "family": "junctions of semiconductors and insulators", "design": {"substrate": "Mg3NF3", "film": "MgSe", "fit": 1}, "method": "One abrupt interface between two stoichiometric slabs in vacuum, at 0 K, with the film strained to the substrate. Indices are on the axes of each space group's standard setting. Each crystal was relaxed beforehand in r²SCAN+rVV10 in VASP. The learned potential PET-MAD ranked its faces and endings, and with D3 chose the arrangement, and but for magnetic metals and some other magnets set the film's thinning and inner displacements and each slab's far face, which DFT holds as they are. r²SCAN+rVV10 in our DFT code (PAW, 480 eV, dipole correction) relaxed up to 6 Å on each side of the interface, and the same atoms of each slab alone, for up to three pairs of endings. The values are those of the pair with the highest work of separation less the cost of its two cuts, which is the potential's less what the bare slabs gain in DFT. Band edges are those of the unstrained bulk crystals in HSE06, plus any spin–orbit shift from r²SCAN in VASP, lined up by the atoms' potentials in each slab's middle, and followed to the interface along any field there.", "check_against_measurements": {"summary": "The valence offsets were compared with published measurements on 103 pairs, whatever face was measured, and the conduction offsets on 40, many of them derived from measured gaps. They were 0.91 and 0.93 eV off (root mean square). Half of the valence offsets were within 0.38 eV, but 19 missed by over 1 eV, and the worst by 3.9 eV. Sorted afterwards, those with a face that is said to be made neutral by a partly filled plane, or with a warning of a field, did no better than predicting no change, and those with a gap of over 6 eV were about 1.2 eV off. The work and the dipole are unchecked. About a fifth of the library was added after this comparison: most of its magnets, ordered alloys and semimetals, every crystal of over 24 atoms, and those with Pr, Nd or a noble gas.", "properties": {"valence offset": {"bar": "missed, with a mean error in a change of 0.92 eV, against a bar of 0.35 and 1.76 for predicting no change", "least_change_taken_as_resolved": "0.95 eV"}, "conduction offset": {"bar": "missed, with a mean error in a change of 0.70 eV, against a bar of 0.35 and 1.42 for predicting no change", "least_change_taken_as_resolved": "0.95 eV"}}}, "known_limit": "Our DFT code often warns that a k-mesh, which is shifted off Γ, lacks the crystal's symmetry. For 107 bulk crystals with that warning, the HSE06 gaps were within 0.1 eV of VASP's. Its effect on the slabs is untested.", "warnings": ["Nothing tests how far the two crystals would react in time, or whether this interface could be grown. Other faces, endings or oxygen contents can give very different values."], "substrate": {"formula": "Mg3NF3", "space_group": "Pm-3m", "lattice_lengths_A": [4.181, 4.181, 4.181], "face": "(100)", "cells_in_the_ending": 1, "outer_planes_before_relaxing": "Mg₂NF, MgF₂ at 2.1 Å", "on_the_relaxed_bare_face": "each element's outermost atom lies at a depth of 0.0 Å for F, 0.2 Å for Mg and 0.2 Å for N", "hse06_gap_eV": 5.48, "r2scan_rvv10_gap_without_spin_orbit_coupling_eV": 4.52, "spin_orbit_coupling_included": false, "bare_ionisation_energy_eV": 6.04, "bare_electron_affinity_eV": 0.56}, "film": {"formula": "MgSe", "space_group": "Fm-3m", "lattice_lengths_A": [5.451, 5.451, 5.451], "face": "(100)", "cells_in_the_ending": 1, "outer_planes_before_relaxing": "MgSe, MgSe at 2.7 Å", "on_the_relaxed_bare_face": "each element's outermost atom lies at a depth of 0.0 Å for Se and 0.3 Å for Mg", "note": "The lattice lengths are the unstrained crystal's, and the bare levels the strained film's.", "hse06_gap_eV": 2.54, "r2scan_rvv10_gap_without_spin_orbit_coupling_eV": 2.47, "spin_orbit_coupling_included": true, "bare_ionisation_energy_eV": 5.53, "bare_electron_affinity_eV": 3.0}, "fit": "5 cells of MgSe(100) on 4 of Mg₃NF₃(100), with [031] along [010], in 69.9 Å² and 210 atoms; the film is strained by −3.0% and −3.0% in the plane and +2.0% along its normal", "values": {"valence_offset_eV": 1.2, "conduction_offset_eV": -1.74, "work_of_separation_J_per_m2": 0.47, "shortest_distance_across_A": 2.13, "interface_dipole_eV": 0.7, "alignment": "straddling (type I), with the lower conduction edge in MgSe and the higher valence edge in MgSe"}, "standard_errors": {}, "definitions": {"valence_offset_eV": "The film's valence edge less the substrate's.", "conduction_offset_eV": "The film's conduction edge less the substrate's.", "work_of_separation_J_per_m2": "The energy to part the interface into two relaxed slabs, with the film still strained.", "shortest_distance_across_A": "The shortest distance between an atom of the substrate and one of the film.", "interface_dipole_eV": "How far joining raises the film's levels against the substrate's, from where a common vacuum level puts them."}, "search": ["the learned potential PET-MAD, with D3's dispersion, relaxed 32 placings of 2 pairs of endings, and has a work of separation of 0.56 J/m² for this one", "Mg₃NF₃ ends, before relaxing and in one cell of its face, in Mg₂NF, MgF₂ at 2.1 Å", "MgSe ends, before relaxing and in one cell of its face, in MgSe, MgSe at 2.7 Å"], "other_endings": ["in the same DFT with Mg₃NF₃ ending in MgF₂, Mg₂NF at 2.1 Å, which ranks 0.06 J/m² behind: valence offset +0.54 eV, conduction offset −2.41 eV, dipole +0.76 eV and work of separation 0.41 J/m², with a bare ionisation energy of 5.32 eV for Mg₃NF₃ and Mg–F nearest across (its joined cell's furthest atom, of F, moved 0.81 Å)"], "bonding": "shortest distance across 2.13 Å (Mg–N, the film's atom first); contacts within 1.17 times their covalent radii and 0.7 Å of both atoms' shortest: Mg–N 1.4 per nm² at 2.13 Å", "structure": {"cell_A": [[8.362, 0.0, 0.0], [0.0, 8.362, 0.0], [0.0, 0.0, 53.76]], "symbols": "Mg F F Mg Mg N F Mg F F Mg Mg N F Mg F F Mg Mg N F Mg F F Mg Mg N F Mg F F Mg Mg N F Mg F F Mg Mg N F Mg F F Mg Mg N F Mg F F Mg Mg N F Mg F F Mg Mg N F Mg F F Mg Mg N F Mg F F Mg Mg N F Mg F F Mg Mg N F Mg F F Mg Mg N F Mg F F Mg Mg N F Mg F F Mg Mg N F Mg F F Mg Mg N F Mg F F Mg Mg N F Mg F F Mg Mg N F Mg F F Mg Mg N F Mg F F Mg Mg N F Mg Se Mg Se Mg Se Mg Se Mg Se Mg Se Mg Se Mg Se Mg Se Mg Se Mg Se Mg Se Mg Se Mg Se Mg Se Mg Se Mg Se Mg Se Mg Se Mg Se Mg Se Mg Se Mg Se Mg Se Mg Se Mg Se Mg Se Mg Se Mg Se Mg Se Mg Se Mg Se Mg Se Mg Se Mg Se", "substrate_atoms": 140, "positions_from_the_learned_potential_A": [[2.09, 2.09, 7.5], [2.08, 8.36, 7.43], [8.36, 2.09, 7.44], [8.36, 2.09, 9.53], [2.09, 8.36, 9.53], [2.09, 2.09, 9.56], [8.36, 8.36, 9.57], [2.09, 2.09, 11.65], [2.09, 8.36, 11.65], [8.36, 2.09, 11.65], [0.0, 2.09, 13.74], [2.09, 0.0, 13.74], [2.09, 2.09, 13.74], [0.0, 0.0, 13.74], [2.09, 2.09, 15.84], [2.09, 0.0, 15.84], [0.0, 2.09, 15.84], [0.0, 2.09, 17.93], [2.09, 0.0, 17.93], [2.09, 2.09, 17.93], [0.0, 0.0, 17.93], [2.09, 2.09, 20.02], [2.09, 0.0, 20.02], [0.0, 2.09, 20.02], [8.36, 2.09, 22.1], [2.09, 8.36, 22.1], [2.09, 2.09, 22.09], [0.0, 8.36, 22.12], [2.11, 2.09, 24.16], [2.11, 0.0, 24.16], [8.36, 2.08, 24.16], [0.02, 2.08, 26.23], [2.11, 0.02, 26.26], [2.09, 2.1, 26.2], [0.03, 8.35, 26.34], [2.09, 6.27, 7.5], [2.08, 4.18, 7.43], [8.36, 6.27, 7.44], [8.36, 6.27, 9.53], [2.09, 4.18, 9.53], [2.09, 6.27, 9.56], [8.36, 4.18, 9.57], [2.09, 6.27, 11.65], [2.09, 4.18, 11.65], [8.36, 6.27, 11.65], [0.0, 6.27, 13.74], [2.09, 4.18, 13.74], [2.09, 6.27, 13.74], [0.0, 4.18, 13.74], [2.09, 6.27, 15.84], [2.09, 4.18, 15.84], [0.0, 6.27, 15.84], [0.0, 6.27, 17.93], [2.09, 4.18, 17.93], [2.09, 6.27, 17.93], [0.0, 4.18, 17.93], [2.09, 6.27, 20.02], [2.09, 4.18, 20.02], [0.0, 6.27, 20.02], [8.36, 6.27, 22.14], [2.09, 4.19, 22.1], [2.09, 6.27, 22.12], [8.36, 4.19, 22.12], [2.12, 6.28, 24.21], [2.1, 4.2, 24.16], [8.31, 6.27, 24.27], [0.06, 6.24, 26.41], [2.08, 4.18, 26.25], [2.1, 6.29, 26.27], [8.35, 4.17, 26.32], [6.27, 2.09, 7.5], [6.27, 8.36, 7.43], [4.18, 2.09, 7.44], [4.18, 2.09, 9.53], [6.27, 8.36, 9.53], [6.27, 2.09, 9.56], [4.18, 8.36, 9.57], [6.27, 2.09, 11.65], [6.27, 8.36, 11.65], [4.18, 2.09, 11.65], [4.18, 2.09, 13.74], [6.27, 0.0, 13.74], [6.27, 2.09, 13.74], [4.18, 0.0, 13.74], [6.27, 2.09, 15.84], [6.27, 0.0, 15.84], [4.18, 2.09, 15.84], [4.18, 2.09, 17.93], [6.27, 0.0, 17.93], [6.27, 2.09, 17.93], [4.18, 0.0, 17.93], [6.27, 2.09, 20.02], [6.27, 0.0, 20.02], [4.18, 2.09, 20.02], [4.19, 2.09, 22.1], [6.27, 8.35, 22.13], [6.27, 2.09, 22.12], [4.19, 8.36, 22.11], [6.27, 2.06, 24.22], [6.28, 8.31, 24.26], [4.19, 2.1, 24.17], [4.17, 2.11, 26.28], [6.32, 0.06, 26.5], [6.28, 2.09, 26.27], [4.21, 0.03, 26.44], [6.27, 6.27, 7.5], [6.27, 4.18, 7.43], [4.18, 6.27, 7.44], [4.18, 6.27, 9.53], [6.27, 4.18, 9.53], [6.27, 6.27, 9.56], [4.18, 4.18, 9.57], [6.27, 6.27, 11.65], [6.27, 4.18, 11.65], [4.18, 6.27, 11.65], [4.18, 6.27, 13.74], [6.27, 4.18, 13.74], [6.27, 6.27, 13.74], [4.18, 4.18, 13.74], [6.27, 6.27, 15.84], [6.27, 4.18, 15.84], [4.18, 6.27, 15.84], [4.18, 6.27, 17.93], [6.27, 4.18, 17.93], [6.27, 6.27, 17.93], [4.18, 4.18, 17.93], [6.27, 6.27, 20.02], [6.27, 4.18, 20.02], [4.18, 6.27, 20.02], [4.19, 6.27, 22.14], [6.27, 4.19, 22.15], [6.27, 6.27, 22.13], [4.19, 4.19, 22.11], [6.26, 6.28, 24.28], [6.25, 4.23, 24.27], [4.23, 6.29, 24.27], [4.13, 6.31, 26.51], [6.25, 4.12, 26.41], [6.29, 6.26, 26.62], [4.16, 4.21, 26.41], [1.3, 7.81, 46.08], [7.16, 0.28, 46.33], [7.17, 0.29, 43.55], [1.32, 7.81, 43.43], [1.31, 7.82, 40.69], [7.17, 0.29, 40.69], [7.17, 0.29, 37.91], [1.31, 7.82, 37.91], [1.31, 7.82, 35.13], [7.17, 0.29, 35.13], [7.16, 0.23, 32.34], [1.33, 7.79, 32.38], [7.98, 2.81, 29.78], [7.17, 0.31, 29.39], [2.97, 4.46, 46.08], [0.47, 5.3, 46.33], [0.48, 5.31, 43.55], [2.99, 4.47, 43.43], [2.99, 4.47, 40.69], [0.48, 5.31, 40.69], [0.48, 5.31, 37.91], [2.99, 4.47, 37.91], [2.99, 4.47, 35.13], [0.48, 5.31, 35.13], [0.42, 5.31, 32.31], [2.96, 4.48, 32.39], [1.31, 7.78, 29.78], [0.48, 5.29, 29.41], [6.32, 6.14, 46.08], [3.81, 6.97, 46.33], [3.83, 6.98, 43.55], [6.34, 6.14, 43.43], [6.33, 6.14, 40.69], [3.82, 6.98, 40.69], [3.82, 6.98, 37.91], [6.33, 6.14, 37.91], [6.33, 6.14, 35.13], [3.82, 6.98, 35.13], [3.88, 6.97, 32.32], [6.33, 6.14, 32.39], [4.67, 1.12, 29.79], [3.82, 6.97, 29.42], [7.99, 2.79, 46.08], [5.48, 3.63, 46.33], [5.5, 3.63, 43.55], [8.01, 2.8, 43.43], [8.0, 2.8, 40.69], [5.5, 3.63, 40.69], [5.5, 3.63, 37.91], [8.0, 2.8, 37.91], [8.0, 2.8, 35.13], [5.5, 3.63, 35.13], [5.5, 3.69, 32.3], [7.99, 2.77, 32.38], [6.33, 6.18, 28.77], [5.49, 3.64, 29.43], [4.65, 1.12, 46.08], [2.14, 1.95, 46.33], [2.15, 1.96, 43.55], [4.66, 1.12, 43.43], [4.66, 1.13, 40.69], [2.15, 1.96, 40.69], [2.15, 1.96, 37.91], [4.66, 1.13, 37.91], [4.66, 1.13, 35.13], [2.15, 1.96, 35.13], [2.15, 1.95, 32.31], [4.68, 1.14, 32.39], [2.99, 4.47, 29.8], [2.15, 1.94, 29.57]], "relaxed_positions_A": [[2.09, 2.09, 7.5], [2.08, 8.36, 7.43], [8.36, 2.09, 7.44], [8.36, 2.09, 9.53], [2.09, 8.36, 9.53], [2.09, 2.09, 9.56], [8.36, 8.36, 9.57], [2.09, 2.09, 11.65], [2.09, 8.36, 11.65], [8.36, 2.09, 11.65], [0.0, 2.09, 13.74], [2.09, 0.0, 13.74], [2.09, 2.09, 13.74], [0.0, 0.0, 13.74], [2.09, 2.09, 15.84], [2.09, 0.0, 15.84], [0.0, 2.09, 15.84], [0.0, 2.09, 17.93], [2.09, 0.0, 17.93], [2.09, 2.09, 17.93], [0.0, 0.0, 17.93], [2.09, 2.09, 20.02], [2.09, 0.0, 20.02], [0.0, 2.09, 20.02], [8.36, 2.09, 22.1], [2.09, 8.36, 22.1], [2.09, 2.09, 22.09], [-0.0, 8.36, 22.11], [2.1, 2.09, 24.16], [2.11, -0.01, 24.17], [8.35, 2.08, 24.16], [0.01, 2.07, 26.23], [2.11, 0.02, 26.26], [2.09, 2.1, 26.2], [0.02, 8.34, 26.36], [2.09, 6.27, 7.5], [2.08, 4.18, 7.43], [8.36, 6.27, 7.44], [8.36, 6.27, 9.53], [2.09, 4.18, 9.53], [2.09, 6.27, 9.56], [8.36, 4.18, 9.57], [2.09, 6.27, 11.65], [2.09, 4.18, 11.65], [8.36, 6.27, 11.65], [0.0, 6.27, 13.74], [2.09, 4.18, 13.74], [2.09, 6.27, 13.74], [0.0, 4.18, 13.74], [2.09, 6.27, 15.84], [2.09, 4.18, 15.84], [0.0, 6.27, 15.84], [0.0, 6.27, 17.93], [2.09, 4.18, 17.93], [2.09, 6.27, 17.93], [0.0, 4.18, 17.93], [2.09, 6.27, 20.02], [2.09, 4.18, 20.02], [0.0, 6.27, 20.02], [8.36, 6.27, 22.13], [2.09, 4.18, 22.1], [2.09, 6.27, 22.12], [8.36, 4.18, 22.11], [2.11, 6.28, 24.21], [2.1, 4.2, 24.17], [8.31, 6.27, 24.27], [0.06, 6.25, 26.39], [2.07, 4.18, 26.25], [2.09, 6.28, 26.27], [8.34, 4.17, 26.34], [6.27, 2.09, 7.5], [6.27, 8.36, 7.43], [4.18, 2.09, 7.44], [4.18, 2.09, 9.53], [6.27, 8.36, 9.53], [6.27, 2.09, 9.56], [4.18, 8.36, 9.57], [6.27, 2.09, 11.65], [6.27, 8.36, 11.65], [4.18, 2.09, 11.65], [4.18, 2.09, 13.74], [6.27, 0.0, 13.74], [6.27, 2.09, 13.74], [4.18, 0.0, 13.74], [6.27, 2.09, 15.84], [6.27, 0.0, 15.84], [4.18, 2.09, 15.84], [4.18, 2.09, 17.93], [6.27, 0.0, 17.93], [6.27, 2.09, 17.93], [4.18, 0.0, 17.93], [6.27, 2.09, 20.02], [6.27, 0.0, 20.02], [4.18, 2.09, 20.02], [4.18, 2.09, 22.1], [6.27, 8.35, 22.13], [6.27, 2.09, 22.12], [4.19, 8.36, 22.11], [6.27, 2.07, 24.21], [6.27, 8.3, 24.28], [4.19, 2.09, 24.17], [4.17, 2.11, 26.27], [6.31, 0.05, 26.46], [6.28, 2.08, 26.27], [4.21, 0.02, 26.44], [6.27, 6.27, 7.5], [6.27, 4.18, 7.43], [4.18, 6.27, 7.44], [4.18, 6.27, 9.53], [6.27, 4.18, 9.53], [6.27, 6.27, 9.56], [4.18, 4.18, 9.57], [6.27, 6.27, 11.65], [6.27, 4.18, 11.65], [4.18, 6.27, 11.65], [4.18, 6.27, 13.74], [6.27, 4.18, 13.74], [6.27, 6.27, 13.74], [4.18, 4.18, 13.74], [6.27, 6.27, 15.84], [6.27, 4.18, 15.84], [4.18, 6.27, 15.84], [4.18, 6.27, 17.93], [6.27, 4.18, 17.93], [6.27, 6.27, 17.93], [4.18, 4.18, 17.93], [6.27, 6.27, 20.02], [6.27, 4.18, 20.02], [4.18, 6.27, 20.02], [4.19, 6.27, 22.13], [6.27, 4.19, 22.13], [6.27, 6.27, 22.13], [4.19, 4.19, 22.11], [6.26, 6.27, 24.26], [6.26, 4.23, 24.28], [4.23, 6.28, 24.28], [4.13, 6.3, 26.47], [6.25, 4.12, 26.4], [6.28, 6.26, 26.61], [4.16, 4.2, 26.42], [1.3, 7.81, 46.14], [7.15, 0.28, 46.38], [7.17, 0.29, 43.61], [1.31, 7.81, 43.48], [1.31, 7.81, 40.75], [7.17, 0.29, 40.75], [7.17, 0.29, 37.97], [1.31, 7.81, 37.97], [1.31, 7.81, 35.19], [7.17, 0.29, 35.19], [7.16, 0.24, 32.36], [1.33, 7.79, 32.43], [7.97, 2.81, 29.84], [7.17, 0.3, 29.48], [2.97, 4.46, 46.14], [0.46, 5.3, 46.38], [0.48, 5.3, 43.61], [2.99, 4.47, 43.48], [2.98, 4.47, 40.75], [0.48, 5.31, 40.75], [0.48, 5.31, 37.97], [2.98, 4.47, 37.97], [2.98, 4.47, 35.19], [0.48, 5.31, 35.19], [0.41, 5.31, 32.34], [2.95, 4.49, 32.44], [1.31, 7.79, 29.83], [0.46, 5.29, 29.48], [6.32, 6.14, 46.14], [3.81, 6.97, 46.38], [3.82, 6.98, 43.61], [6.33, 6.14, 43.48], [6.33, 6.14, 40.75], [3.82, 6.98, 40.75], [3.82, 6.98, 37.97], [6.33, 6.14, 37.97], [6.33, 6.14, 35.19], [3.82, 6.98, 35.19], [3.88, 6.98, 32.35], [6.33, 6.15, 32.46], [4.67, 1.14, 29.84], [3.83, 6.99, 29.5], [7.99, 2.79, 46.14], [5.48, 3.62, 46.38], [5.5, 3.63, 43.61], [8.0, 2.79, 43.48], [8.0, 2.8, 40.75], [5.49, 3.63, 40.75], [5.49, 3.63, 37.97], [8.0, 2.8, 37.97], [8.0, 2.8, 35.19], [5.49, 3.63, 35.19], [5.49, 3.7, 32.34], [7.98, 2.78, 32.44], [6.31, 6.19, 28.75], [5.47, 3.66, 29.5], [4.64, 1.12, 46.14], [2.13, 1.95, 46.38], [2.15, 1.96, 43.61], [4.66, 1.12, 43.48], [4.66, 1.12, 40.75], [2.15, 1.96, 40.75], [2.15, 1.96, 37.97], [4.66, 1.12, 37.97], [4.66, 1.12, 35.19], [2.15, 1.96, 35.19], [2.15, 1.96, 32.37], [4.67, 1.15, 32.44], [2.98, 4.49, 29.84], [2.14, 1.95, 29.65]], "largest_force_eV_per_A": 0.038}, "run_times": ["structure search with the learned potential PET-MAD and D3 (210 atoms): 276 s on 16 vCPUs (AMD EPYC).", "r²SCAN+rVV10 potentials and edges of a bulk crystal in our DFT code, 2 runs (2 to 7 atoms): 5 to 17 s each on 16 vCPUs (AMD EPYC, Intel Xeon).", "HSE06 band edges of a bulk crystal in our DFT code, 2 runs (2 to 7 atoms): 4 to 6 s each on 16 vCPUs (AMD EPYC, Intel Xeon).", "r²SCAN+rVV10 relaxation of a slab in our DFT code, 5 runs (70 to 210 atoms): 90 to 583 s each on 16 vCPUs (Intel Xeon).", "r²SCAN+rVV10 single point of a slab in our DFT code, 5 runs (70 to 210 atoms): 97 to 823 s each on 16 vCPUs (AMD EPYC, Intel Xeon)."]}